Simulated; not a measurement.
{"property": "cleavage", "host": "SrTiO3", "host_structure": "cubic perovskite", "plane": "(1 1 0)", "series": ["The cleavage of cubic perovskite SrTiO3", "The cleavage of cubic perovskite crystals on (1 1 0)"], "definition": "The work of separation is the energy to part the crystal at a cut, per unit area, and so is the sum of the two new faces' energies. The rigid one moves the two sides apart with no atom relaxed, and the traction is its slope with the opening. The cut is the one with the lowest relaxed work that was found in the plane's own cell, and the lowest work also counts any wider cell that was searched. Griffith's toughness is the stress intensity at which a sharp mode-I crack on this plane releases the lowest work, by anisotropic elasticity in plane strain. It is given as a range over the directions of the crack's front. It leaves out lattice trapping and plastic flow, so a ductile metal's real toughness is far higher. The z axis is the plane's normal, so a slab's upper face is (1 1 0).", "method": "r²SCAN in VASP 6.6.1 (a patched build), on 30 atoms that are 16.6 Å thick, in a cell of 3.91 × 5.52 Å, with about 12.5 Å of vacuum once they're apart. The learned potential PET-MAD ranked 11 cuts of the plane's own cell, and searched the lowest for other forms, in 108 relaxations from shakes and bursts of heat. It searched 3 doubled cells likewise, for reconstructions and stepped cuts, in 3536 more. r²SCAN then relaxed the starts that are listed, and every value and structure here is DFT's. No atom was added or removed, and a reconstruction of a longer period would be missed. Forms in which N or O pairs as in a molecule were left out, where there was any other. Proposed forms in which a layer peels off were left out, since in a metastable crystal they begin another phase. So were clean faces on which the search's heat or hard shakes had put an atom on another element's site, or sunk one metal below another, which takes diffusion. The slab's middle, with 8 of its atoms, was held as in the crystal. The rest was relaxed on 12 k-points, and the energy is on 20 k-points, with Gaussian smearing of 0.07 eV and, where its faces differ, a dipole correction. A relaxation had that only if the slab has a gap and its two vacuum levels differ by over 1 eV. The closed cell has the same points in the plane, and its cut was opened by lengthening its third vector. All values are from plane waves to 600 eV and the PAW datasets Sr_sv_GW, Ti_sv_GW and O_GW_new. Stresses were corrected for the basis's Pulay stress. Moments, parallel on each face, were tried on the atoms that lose bonds, in the rigid cut and in any low slab with a gap under 0.6 eV. A magnetic state is given if it's over 4 meV lower, so where moments are just setting in, a traction can be too high by a few per cent of the peak. PBEsol and r²SCAN+rVV10 repeated the key energies, and the traction at r²SCAN's peak, as single points on its structures, strained to their own lattices, but for r²SCAN+rVV10, which is on r²SCAN's. HSE06 repeated the relaxed work on the unstrained structures and 12 k-points, with r²SCAN's change to the finer mesh added. The other functionals had the starting moments of r²SCAN's magnetic states, and tried no others. Bader's charges are from critic2. Neighbours are listed out to 2.38 Å, or to 1.22 times the nearest one's distance if that is more, and gaps are those on the k-mesh. There is no spin–orbit coupling, zero-point motion or temperature.", "known_errors": "On the cases calculated so far, the main method missed its check against published measurements, most of them taken from abstracts or at second hand: Griffith's toughness was off by 31% (0.18 MPa√m) at the median of 37 measured planes of brittle crystals, and too low in 25, and the order was right in 92% of the pairs whose measurements differ by over 30%. The plane of lowest toughness was one that is seen to cleave most readily in 36 of 47 crystals. In a sample of planes, a finer k-mesh or a thicker slab moved the work by under 1%, but by 3% where a face reconstructs deeply. Single points in a second code, our DFT code, on the same structures gave most works within 2%, and all within about 4%. With dispersion a slab still attracts its images: twice the vacuum raised such functionals' works by up to 0.013 J/m², which is 3% of a layered crystal's. A harder search of the wider cells was then added wherever a wider form competes, except in metallic elements, but such a plane may have a still lower one. The traction is that of the cut of the lowest rigid work, and on the learned potential another cut's peak is over 10% lower in 4% of planes.", "doubts": ["Some of these results are doubtful; see the notes after them."], "rigid_work_of_separation_J_per_m2": {"r2SCAN": 4.77, "PBEsol": 4.47, "r2SCAN+rVV10": 5.21}, "relaxed_work_of_separation_J_per_m2": {"r2SCAN": 2.53, "PBEsol": 2.32, "r2SCAN+rVV10": 2.97, "HSE06": 2.26}, "relaxed_work_of_separation_in_a_wider_cell_J_per_m2": {"r2SCAN": 2.47, "PBEsol": 2.26, "r2SCAN+rVV10": 2.91, "HSE06": 2.22}, "agreement_on_the_lowest_work": "The methods span 0.69 J/m², or 28% of their mean size.", "peak_traction_GPa": {"r2SCAN": 31.9, "PBEsol": 30.6, "r2SCAN+rVV10": 33.3}, "agreement_on_the_traction": "The methods span 2.7 GPa, or 8% of their mean size.", "opening_at_the_peak_r2SCAN_ang": 0.55, "cut": {"bonds_broken_in_the_cell": "2 Ti–O of 1.95 Å, 6 Sr–O of 2.76 Å", "outermost_atoms": "1 O on both faces", "shape": "it shares one atomic plane's atoms between the sides", "bonds_broken_per_nm2": 37.1, "rigid_work_per_broken_bond_r2SCAN_eV": 0.8}, "perfect_crystal_r2SCAN": {"space_group": "Pm-3m (221)", "conventional_cell_to_which_the_indices_refer": {"a_ang": 3.906}, "gap_eV": 2.25, "atoms": [{"element": "O", "neighbours_ang": "2 Ti at 1.953", "bader_charge_e": -1.32}, {"element": "Sr", "neighbours_ang": "12 O at 2.762", "bader_charge_e": 1.62}, {"element": "Ti", "neighbours_ang": "6 O at 1.953", "bader_charge_e": 2.33}]}, "rigid_opening_r2SCAN": {"columns": ["opening_ang", "energy_J_per_m2", "traction_GPa", "gap_eV"], "rows": ["0 | 0.0 | -0.04 | 2.26", "0.15 | 0.143 | 17.6 | 2.18", "0.3 | 0.489 | 27.1 | 1.96", "0.45 | 0.933 | 31.3 | 1.75", "0.55 | 1.25 | 31.9 | 1.66", "0.6 | 1.41 | 31.8 | 1.63", "0.8 | 2.027 | 29.5 | 1.58", "1.05 | 2.707 | 24.6 | 1.59", "1.4 | 3.438 | 17.3 | 1.47", "1.9 | 4.084 | 9.2 | 1.34", "2.6 | 4.502 | 3.55 | 1.27", "3.6 | 4.701 | 0.98 | 1.25", "apart | 4.774 | – | 1.25"]}, "starts_on_the_coarser_mesh_r2SCAN": [{"start": "the rigid cut", "work_J_per_m2": 2.53, "ended": "as the one given"}, {"start": "the rigid cut", "cut": {"bonds_broken_in_the_cell": "4 Ti–O of 1.95 Å, 8 Sr–O of 2.76 Å", "outermost_atoms": "1 O on the upper face and 2 O on the lower", "shape": "the sides interlock by 1.38 Å"}, "work_J_per_m2": 9.17}, {"start": "the potential's lowest", "work_J_per_m2": 2.53}, {"start": "a shake of the best", "work_J_per_m2": 2.53}, {"start": "the potential's lowest", "cells": 2, "cut": "another, which is stepped", "work_J_per_m2": 2.47, "ended": "as the one given"}, {"start": "the potential's lowest", "cells": 2, "work_J_per_m2": 2.48}, {"start": "a shake of the best", "cells": 2, "cut": "another, which is stepped", "work_J_per_m2": 2.47}], "relaxed_slab_r2SCAN": {"slab_gap_eV": 2.38, "ionisation_energy_of_the_highest_filled_level_which_may_be_a_surface_state_eV": 6.36, "outermost_atoms_of_either_face": [{"element": "O", "depth_ang": 0.0, "moved_outwards_ang": -0.33, "moved_sideways_ang": 0.23, "neighbours_ang": "1 Ti at 1.740", "bader_charge_e": -1.17}, {"element": "O", "depth_ang": 0.92, "moved_outwards_ang": 0.12, "moved_sideways_ang": 0.2, "neighbours_ang": "2 Ti at 2.001", "bader_charge_e": -1.34}, {"element": "Sr", "depth_ang": 1.04, "moved_outwards_ang": 0.01, "moved_sideways_ang": 0.03, "neighbours_ang": "2 O at 2.506, 1 O at 2.540, 2 O at 2.563, 1 O at 2.756, 3 O at 2.989", "bader_charge_e": 1.62}, {"element": "Ti", "depth_ang": 1.04, "moved_outwards_ang": 0.01, "moved_sideways_ang": 0.22, "neighbours_ang": "1 O at 1.740, 1 O at 1.810, 2 O at 2.001, 1 O at 2.219", "bader_charge_e": 2.2}, {"element": "O", "depth_ang": 2.27, "moved_outwards_ang": 0.16, "moved_sideways_ang": 0.25, "neighbours_ang": "1 Ti at 1.870, 1 Ti at 2.219", "bader_charge_e": -1.32}], "structure": {"cell_ang": [[3.906, 0.0, 0.0], [0.0, 5.525, 0.0], [0.0, 0.0, 29.1]], "atoms_ang": ["O -1.953 1.614 6.583", "O -1.953 1.146 9.178", "Sr 0.000 2.789 7.624", "Ti -1.953 0.219 7.624", "O 0.000 -0.198 7.506", "O -1.953 3.899 8.857", "O -1.953 4.160 11.705", "Sr 0.000 5.528 10.430", "Ti -1.953 2.800 10.370", "O 0.000 2.703 10.379", "O -1.953 6.916 11.833", "O -1.953 6.906 14.537", "Sr 0.000 8.287 13.156", "Ti -1.953 5.525 13.156", "O 0.000 5.525 13.156", "O -1.953 9.668 14.537", "O -1.953 9.678 17.241", "Sr 0.000 11.049 15.918", "Ti -1.953 8.287 15.918", "O 0.000 8.287 15.918", "O -1.953 12.447 17.368", "O -1.953 12.186 20.217", "Sr 0.000 13.815 18.644", "Ti -1.953 11.087 18.704", "O 0.000 10.990 18.694", "O -1.953 14.958 19.895", "O -1.953 15.425 22.491", "Sr 0.000 16.600 21.449", "Ti -1.953 14.030 21.450", "O 0.000 13.613 21.567"]}}, "slab_in_the_wider_cell_r2SCAN": {"cell": "5.52 × 7.81 Å", "sort": "a stepped cut, which shares the atoms otherwise between the sides", "slab_gap_eV": 2.52, "ionisation_energy_of_the_highest_filled_level_which_may_be_a_surface_state_eV": 6.45, "outermost_atoms_of_either_face": [{"element": "O", "depth_ang": 0.0, "neighbours_ang": "1 Ti at 1.749", "bader_charge_e": -1.19}, {"element": "O", "depth_ang": 1.01, "neighbours_ang": "2 Ti at 1.973", "bader_charge_e": -1.33}, {"element": "Sr", "depth_ang": 1.03, "neighbours_ang": "2 O at 2.476, 2 O at 2.566, 3 O at 2.761, 2 O at 2.979", "bader_charge_e": 1.62}, {"element": "Ti", "depth_ang": 1.08, "neighbours_ang": "1 O at 1.749, 1 O at 1.810, 2 O at 1.973, 1 O at 2.194", "bader_charge_e": 2.2}, {"element": "O", "depth_ang": 2.23, "neighbours_ang": "1 Ti at 1.908, 1 Ti at 2.194", "bader_charge_e": -1.34}], "structure": {"cell_ang": [[0.0, 5.525, 0.0], [-7.813, 0.0, 0.0], [0.0, 0.0, 29.1]], "atoms_ang": ["O -1.953 1.645 6.592", "O -1.953 -4.339 9.231", "O 1.953 -1.186 9.231", "O 1.953 -1.645 6.592", "Sr 0.000 -2.762 7.626", "Ti -1.953 0.268 7.671", "O 0.000 0.000 7.601", "Sr 3.906 -2.762 7.626", "Ti 1.953 -0.268 7.671", "O 3.906 0.000 7.601", "O -1.953 -1.602 8.818", "O -1.953 -6.831 11.682", "O 1.953 -4.218 11.682", "O 1.953 -3.923 8.818", "Sr 0.000 -5.525 10.429", "Ti -1.953 -2.708 10.373", "O 0.000 -2.762 10.385", "Sr 3.906 -5.525 10.429", "Ti 1.953 -2.817 10.373", "O 3.906 -2.762 10.385", "O -1.953 -4.073 11.859", "O -1.953 -9.668 14.536", "O 1.953 -6.906 14.536", "O 1.953 -6.976 11.859", "Sr 0.000 -8.287 13.155", "Ti -1.953 -5.525 13.155", "O 0.000 -5.525 13.155", "Sr 3.906 -8.287 13.155", "Ti 1.953 -5.525 13.155", "O 3.906 -5.525 13.155", "O -1.953 -6.906 14.536", "O -1.953 -12.360 17.213", "O 1.953 -9.738 17.213", "O 1.953 -9.668 14.536", "Sr 0.000 -11.049 15.918", "Ti -1.953 -8.287 15.918", "O 0.000 -8.287 15.918", "Sr 3.906 -11.049 15.918", "Ti 1.953 -8.287 15.918", "O 3.906 -8.287 15.918", "O -1.953 -9.594 17.391", "O -1.953 -15.413 20.254", "O 1.953 -12.210 20.254", "O 1.953 -12.505 17.391", "Sr 0.000 -13.811 18.644", "Ti -1.953 -10.994 18.700", "O 0.000 -11.049 18.688", "Sr 3.906 -13.811 18.644", "Ti 1.953 -11.104 18.700", "O 3.906 -11.049 18.688", "O -1.953 -12.626 19.842", "O -1.953 -17.691 22.480", "O 1.953 -15.456 22.480", "O 1.953 -14.997 19.842", "Sr 0.000 -16.574 21.447", "Ti -1.953 -13.543 21.402", "O 0.000 -13.811 21.472", "Sr 3.906 -16.574 21.447", "Ti 1.953 -14.080 21.402", "O 3.906 -13.811 21.472"]}}, "notes_on_the_results": {"doubts": ["In r²SCAN this structure is unstable, or nearly so, even with no load: its lowest phonon is 2.88i THz at Γ, and its stiffness's least eigenvalue 123 GPa. So the values are those of a crystal that may distort only as far as its cell and symmetry allow.", "The narrow slab's relaxation reaches its held middle, whose bonds changed by up to 2.0% and whose forces reach 0.6 eV/Å. So a thicker slab may give a lower work.", "The wider slab's relaxation reaches its held middle, whose bonds changed by up to 3.1% and whose forces reach 0.6 eV/Å. So a thicker slab may give a lower work."]}, "run_times": ["r²SCAN relaxation of the crystal, in VASP (5 atoms): 111 s on 16 vCPUs (AMD EPYC).", "a search of cuts and their faces on the learned potential PET-MAD (30 atoms): 337 s on 16 vCPUs (Intel Xeon).", "r²SCAN relaxation of a slab, in VASP, 3 runs (30 atoms): 935 to 10,284 s each on 16 vCPUs (AMD EPYC).", "r²SCAN relaxation of a slab, from a shake, in VASP (30 atoms): 3,719 s on 16 vCPUs (AMD EPYC).", "r²SCAN single point of a slab, in VASP, 5 runs (30 atoms): 503 to 2,464 s each on 16 vCPUs (AMD EPYC).", "r²SCAN single point of the closed cell, in VASP, 2 runs (30 atoms): 126 to 455 s each on 16 vCPUs (AMD EPYC).", "r²SCAN single point of a partly opened cut, in VASP, 11 runs (30 atoms): 272 to 584 s each on 16 vCPUs (AMD EPYC).", "PBEsol relaxation of the crystal, in VASP (5 atoms): 20 s on 16 vCPUs (AMD EPYC).", "PBEsol single point of the closed cell, in VASP (30 atoms): 251 s on 16 vCPUs (AMD EPYC).", "PBEsol single point of a slab, in VASP, 2 runs (30 atoms): 1,237 to 1,896 s each on 16 vCPUs (AMD EPYC, Intel Xeon).", "PBEsol single point of a partly opened cut, in VASP (30 atoms): 2,001 s on 16 vCPUs (AMD EPYC).", "r²SCAN+rVV10 single point of the closed cell, in VASP (30 atoms): 279 s on 16 vCPUs (Intel Xeon).", "r²SCAN+rVV10 single point of a slab, in VASP, 2 runs (30 atoms): 699 to 732 s each on 16 vCPUs (AMD EPYC, Intel Xeon).", "r²SCAN+rVV10 single point of a partly opened cut, in VASP (30 atoms): 378 s on 16 vCPUs (Intel Xeon).", "HSE06 single point of the closed cell, in VASP (30 atoms): 5,976 s on 32 vCPUs (AMD EPYC).", "HSE06 single point of a slab, in VASP, 3 runs (30 to 60 atoms): 8,195 to 18,750 s each on 32 vCPUs (AMD EPYC).", "a search of faces in a wider cell on the learned potential PET-MAD, 6 runs (60 atoms): 1,818 to 6,449 s each on 16 vCPUs (AMD EPYC, Intel Xeon).", "r²SCAN relaxation of a slab, in VASP, 3 runs (60 atoms): 2,284 to 3,775 s each on 32 vCPUs (AMD EPYC).", "r²SCAN relaxation of a slab, from a shake, in VASP (60 atoms): 2,834 s on 32 vCPUs (AMD EPYC).", "r²SCAN single point of a slab, in VASP, 4 runs (60 atoms): 1,075 to 2,052 s each on 32 vCPUs (AMD EPYC, Intel Xeon).", "PBEsol single point of a slab, in VASP, 2 runs (60 atoms): 4,918 to 5,787 s each on 32 vCPUs (Intel Xeon).", "r²SCAN+rVV10 single point of a slab, in VASP, 2 runs (60 atoms): 1,589 to 2,274 s each on 32 vCPUs (AMD EPYC, Intel Xeon).", "r²SCAN phonons and stiffness of the unstrained crystal, in VASP (20 atoms): 211 s on 32 vCPUs (AMD EPYC)."]}